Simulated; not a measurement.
{"series": "Pairs of B on a site of C with a defect between the sites in diamond, at the charge 0", "what_changes": "the partner", "about": "These values are gathered from the members' own records, and the series may have further members that aren't given here. A pair of members is compared in the methods that have both. The methods disagree on it if two put it in opposite orders, each by more than any stated margin, and it's otherwise too close to tell if one is within that margin. Signs are counted likewise. A percentage is null where the mean size is within the margin. Agreement between methods doesn't show that they're right.", "quantities": [{"quantity": "the relaxation volume, in Å³", "methods_and_checks": ["Plane-wave PAW DFT, from supercells' stresses, with each method on its own lattice. Against measurements, and as a share of their mean size, HSE06 missed the volumes of 12 dopants in Si, Ge, GaAs and diamond by 20% on average, the pressure shifts of 16 levels in Si, Ge, GaAs and InP by 19%, and the traceless dipoles of 6 defects in Si and diamond by 26%, with every clear sign right. Most of those levels' shifts are largely the band's own. No other host was checked, and so no oxide or nitride."], "members": [{"member": "an interstitial C", "HSE06": 11.3, "DD-r²SCAN": 11.4, "r²SCAN": 11.7}, {"member": "an interstitial H", "HSE06": 4.2, "DD-r²SCAN": 4.3, "r²SCAN": 4.4}], "agreement": {"margin": 0.7, "all methods": {"on_each_member's_sign": {"agree": 2, "disagree": 0}, "on_each_pair's_order": {"agree": 1, "disagree": 0}}, "DD-r²SCAN against HSE06": {"on_each_member's_sign": {"agree": 2, "disagree": 0}, "on_each_pair's_order": {"agree": 1, "disagree": 0}, "mean_difference": 0.1, "mean_absolute_difference_as_percent_of_the_mean_size": 1.3, "mean_absolute_difference_in_changes_between_members_as_percent_of_their_mean_size": 0.0}, "r²SCAN against HSE06": {"on_each_member's_sign": {"agree": 2, "disagree": 0}, "on_each_pair's_order": {"agree": 1, "disagree": 0}, "mean_difference": 0.3, "mean_absolute_difference_as_percent_of_the_mean_size": 3.9, "mean_absolute_difference_in_changes_between_members_as_percent_of_their_mean_size": 2.8}}}]}